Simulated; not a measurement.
{"property": "ideal tensile strength", "host": "TaC", "host_structure": "rock-salt", "load": "tension along [1 1 1]", "series": ["Ideal strengths of rock-salt TaC", "The ideal strength of rock-salt crystals in tension along [1 1 1]"], "definition": "The crystal is stretched along [1 1 1], which is z, with its atoms and the other five stresses relaxed. The x axis is along [1 -1 0]. The ideal strength is the first peak of the true stress against the engineering strain, along a path that keeps the cell's periodicity and the symmetry that the load leaves. It is an upper bound for a crystal with no defects, and real ones usually fail far below it.", "method": "r²SCAN, PBEsol and RPBE each relaxed the crystal and followed its own path, in VASP 6.6.1 (a patched build), in a cell of 2 atoms with 6,859 k-points and Methfessel–Paxton smearing of 0.2 eV. All values are from plane waves to 600 eV and the PAW datasets Ta_sv_GW and C_GW_new. Stresses were corrected for the basis's Pulay stress. An optimiser of ours relaxed whatever the load's symmetry leaves free, until what was left should change the stress by about 1% or 0.02 GPa, though a point, even the peak, can be some 6% high where the crystal is about to give way. The highest point was then nudged, within that symmetry, and relaxed again more tightly. A fall of under 2% or 0.12 GPa isn't counted as a peak. The peak is the highest calculated point, so its strain can be off by half a step, and its stress can be about 2% low. The runs had no spin, and at the highest stress a start from parallel moments found no lower state. r²SCAN's path was tested near its highest stress, and further back if it was unstable there. The test took the phonons by finite displacements (Phonopy), at the 16 wavevectors of a supercell of 32 atoms with 216 k-points, and long waves in every direction from the elastic constants under that stress. It misses instabilities at other wavevectors, and any that has healed by that strain. Wavevectors are in the conventional cell's reciprocal vectors. There is no spin–orbit coupling, zero-point motion or temperature.", "known_errors": "On the cases calculated so far, the main method missed its check against published measurements, most of them taken from abstracts or at second hand: the limit in tension should be at least the strength of the best whiskers, nanowires and sheets, and was 2.4 times that at the median of 31 axes. But it was over 10% below in 5, mostly fcc metals along [1 1 0], whose measurements are themselves doubtful. Over all, the order was right in 84% of the pairs whose measurements differ by over 30%. In a sample of cases, a finer k-mesh with less smearing moved most peaks by under 1%, but several metals' by up to 7%. Where a curve pauses, the mesh can also decide whether that pause counts as the first peak, and so change the value severalfold. Single points in a second code, our DFT code, on the same structures gave most peak stresses within 2%, and all over 1 GPa within 6%. A metal's first slope is less certain than its peak. ", "peak_stress_GPa": {"r2SCAN": 89.1, "PBEsol": 85.1, "RPBE": 79.5}, "agreement": "The methods span 9.6 GPa, or 11% of their mean size.", "strain_at_the_peak_percent": {"r2SCAN": 30.0, "PBEsol": 35.0, "RPBE": 32.5}, "how_the_path_ends": {"r2SCAN, PBEsol and RPBE": "The stress passes through a smooth peak."}, "earlier_instability": "In r²SCAN the path becomes unstable at about 12.2% strain and 51.4 GPa, which is 58% of its highest stress, by a soft phonon at q = (0, 0.5, -0.5). Beyond that the crystal would leave this path. It may fail there, or turn into a less symmetric form that carries more, which wasn't followed.", "peak_stress_over_modulus_under_this_load_r2SCAN": 0.184, "unstrained_crystal": {"space_group": "Fm-3m (225)", "conventional_cell_to_which_the_indices_refer": {"r2SCAN": {"a_ang": 4.462}, "PBEsol": {"a_ang": 4.441}, "RPBE": {"a_ang": 4.496}}, "modulus_under_this_load_from_the_elastic_constants_r2SCAN_GPa": 483, "the_same_from_a_parabola_through_the_path's_first_three_points_r2SCAN_GPa": 479, "structure_r2SCAN": {"cell_ang": [[-1.577, -0.911, 2.576], [1.577, -0.911, 2.576], [0.0, 1.821, 2.576]], "atoms_ang": ["Ta 0.000 0.000 0.000", "C 0.000 0.000 3.864"]}}, "path_r2SCAN": {"columns": ["strain_percent", "stress_GPa", "energy_meV_per_atom", "volume_change_percent", "strain_along_x_percent", "strain_along_y_percent", "the_Ta–C_bond_that_stretches_most_ang"], "rows": ["0.0 | 0.02 | 0.0 | 0.0 | 0.0 | 0.0 | 2.231", "1.0 | 4.81 | 1.7 | 0.5 | -0.3 | -0.3 | 2.234", "2.5 | 11.9 | 10.3 | 1.2 | -0.6 | -0.6 | 2.24", "5.0 | 23.5 | 40.4 | 2.5 | -1.2 | -1.2 | 2.251", "7.5 | 33.8 | 88.7 | 3.8 | -1.7 | -1.7 | 2.263", "10.0 | 43.5 | 153.1 | 5.1 | -2.2 | -2.2 | 2.276", "12.5 | 52.7 | 232.4 | 6.6 | -2.7 | -2.7 | 2.29", "15.0 | 61.0 | 325.5 | 8.1 | -3.0 | -3.0 | 2.305", "17.5 | 68.2 | 430.3 | 9.6 | -3.4 | -3.4 | 2.32", "20.0 | 74.6 | 545.3 | 11.0 | -3.8 | -3.8 | 2.336", "22.5 | 80.1 | 668.9 | 12.5 | -4.2 | -4.2 | 2.353", "25.0 | 84.6 | 799.5 | 14.0 | -4.5 | -4.5 | 2.37", "27.5 | 87.9 | 935.3 | 15.3 | -4.9 | -4.9 | 2.387", "30.0 | 89.1 | 1073.3 | 16.2 | -5.5 | -5.5 | 2.402", "32.5 | 88.9 | 1210.3 | 16.9 | -6.1 | -6.1 | 2.417", "35.0 | 88.1 | 1344.9 | 17.3 | -6.8 | -6.8 | 2.431", "37.5 | 87.4 | 1476.7 | 18.1 | -7.3 | -7.3 | 2.447", "40.0 | 85.2 | 1604.9 | 18.7 | -7.9 | -7.9 | 2.463"]}, "tests_of_stability_r2SCAN": {"columns": ["strain_percent", "lowest_phonon", "stiffness_of_the_softest_long_wave_GPa"], "rows": ["10.0 | 1.16 THz at q = (0, 0.5, -0.5) | 133.8", "12.5 | 0.47i THz at q = (0, 0.5, -0.5) | 116.9", "15.0 | 1.42i THz at q = (0, 0.5, -0.5) | 83.3", "17.5 | 1.92i THz at q = (0, 0.5, -0.5) | 51.0", "27.5 | 7.04i THz at q = (1, 0, 0) | -64.3"]}, "path_PBEsol_strain_percent_and_stress_GPa": "0.0 0.0; 1.0 4.66; 2.5 11.6; 5.0 22.7; 7.5 32.8; 10.0 42.2; 12.5 51.3; 15.0 59.3; 17.5 66.2; 20.0 72.3; 22.5 77.5; 25.0 81.4; 27.5 83.9; 30.0 84.8; 32.5 84.9; 35.0 85.1; 37.5 84.8; 40.0 82.5", "path_RPBE_strain_percent_and_stress_GPa": "0.0 0.01; 1.0 4.39; 2.5 10.9; 5.0 21.3; 7.5 30.8; 10.0 39.5; 12.5 47.8; 15.0 55.3; 17.5 61.7; 20.0 67.3; 22.5 72.2; 25.0 76.0; 27.5 78.5; 30.0 79.4; 32.5 79.5; 35.0 79.2; 37.5 78.9; 40.0 77.3", "at_the_highest_stress_r2SCAN": {"space_group": "R-3m (166)", "stresses_xx_yy_zz_yz_xz_xy_GPa_tension_positive": [-0.02, -0.02, 89.1, 0.0, 0.0, 0.0], "bonds_in_the_cell_with_their_lengths_unstrained_and_here_ang": ["6 Ta–C: 2.23 to 2.40"], "structure": {"cell_ang": [[-1.491, -0.861, 3.349], [1.491, -0.861, 3.349], [0.0, 1.722, 3.349]], "atoms_ang": ["Ta 0.000 0.000 0.000", "C 0.000 0.000 5.023"]}}, "run_times": ["r²SCAN relaxation of the crystal, in VASP (2 atoms): 151 s on 16 vCPUs (AMD EPYC).", "r²SCAN relaxations along the path, in VASP (2 atoms): 1,304 s on 16 vCPUs (AMD EPYC).", "r²SCAN single point at the peak, and a trial of moments, in VASP (2 atoms): 199 s on 16 vCPUs (AMD EPYC).", "r²SCAN phonons and stiffness of the unstrained crystal, in VASP (32 atoms): 1,119 s on 32 vCPUs (AMD EPYC).", "r²SCAN phonons and stiffness of the strained crystal, in VASP, 5 runs (32 atoms): 1,945 to 2,698 s each on 32 vCPUs (AMD EPYC, Intel Xeon).", "PBEsol relaxation of the crystal, in VASP (2 atoms): 29 s on 16 vCPUs (AMD EPYC).", "PBEsol relaxations along the path, in VASP (2 atoms): 679 s on 16 vCPUs (AMD EPYC).", "RPBE relaxation of the crystal, in VASP (2 atoms): 34 s on 16 vCPUs (AMD EPYC).", "RPBE relaxations along the path, in VASP (2 atoms): 540 s on 16 vCPUs (AMD EPYC)."]}